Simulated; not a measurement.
{"formula": "Rb2TaPo3O12", "space_group": "R-3m", "property": "plasma frequency and Fermi velocity", "method": {"name": "r²SCAN", "program": "The DFT code and BoltzTraP2 26.3.1", "known_error": "In our tests on 28 metals, its plasma frequencies missed the measured ones by 13% in the median and were mostly too high, most of all in the magnets Fe and FeSn, at 1.7 and 2.6 times the measured."}, "notes": ["BoltzTraP2 interpolated the bands from 85 irreducible k-points. The sums over the Fermi surface are at 300 K, without spin–orbit coupling. The plasma frequency is Drude's, unscreened. All electrons are taken to have one mean free path λ, which isn't calculated. Correlations that make electrons heavier are left out.", "The remaining notes are on the crystal's structure and ground state.", "Nearly all the compounds of Po from which the hull is built are copies of like elements' compounds, so a missing competing phase is likelier than usual."], "values": {"plasma_frequency_eV": 1.61, "rms_fermi_velocity_1e5_m_per_s": 3.15, "resistivity_times_mean_free_path_1e-16_ohm_m2": 61.8, "lowest_plasma_frequency_eV": 1.54, "highest_plasma_frequency_eV": 1.75, "resistivity_times_mean_free_path_along_best_axis_1e-16_ohm_m2": 46.6, "resistivity_times_mean_free_path_along_worst_axis_1e-16_ohm_m2": 73.9}, "structure": {"cell": {"a": 7.621, "c": 18.358}, "sites": [["Rb", "6c", 0, 0, 0.3673], ["Ta", "3a", 0, 0, 0], ["Po", "9d", 0.5, 0, 0.5], ["O", "18h", 0.1246, 0.8754, 0.9406], ["O", "18h", 0.1317, 0.8683, 0.195]], "relaxed_in": "r²SCAN", "starting_structure": "a guess, made by putting other elements into another crystal's structure, with its cell estimated from like compounds, by learned potentials and a fit to DFT's volumes"}, "ground_state": {"method": "r²SCAN", "program": "dft", "energy_above_hull_meV_per_atom": 65, "magnetic_order": "none"}, "notes_on_the_results": {"notes": ["The plasma frequency is 1.54 eV in the ab plane and 1.75 along c, with a root mean square of 1.61. On their own k-mesh, these sums have 0.17 states per eV and atom at the Fermi level.", "The resistivity times λ is 73.9 × 10⁻¹⁶ Ω m² in the ab plane and 46.6 along c, with a harmonic mean of 61.8.", "The remaining notes are on the crystal's structure and ground state.", "The ground state's Fermi level lies about 0.9 eV above a gap of about 0.4 eV, with 1 electron between them for every 18 atoms."]}, "run_times": {"this_property": ["r²SCAN single point with band energies, 3 runs (18 atoms, 175 k-points): from 14 s (bands at 32 k-points) to 73 s (bands at 320 k-points) on 16 vCPUs (Intel Xeon), summing to 1.8 min.", "BoltzTraP2, band interpolation and Boltzmann transport, 2 runs (18 atoms, 2 bands): 2 s (32 irreducible k-points) and 3 s (85 irreducible k-points) on 4 vCPUs (Intel Xeon).", "Together these used 29 vCPU-minutes."]}}